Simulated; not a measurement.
{"series": "Local modes of F_O–Si_Hf in hafnon, HfSiO₄, by charge", "what_changes": "the charge", "about": "These values are gathered from the members' own records, and the series may have further members that aren't given here. A pair of members is compared in the methods that have both. The methods disagree on it if two put it in opposite orders, each by more than any stated margin, and it's otherwise too close to tell if one is within that margin. Signs are counted likewise. A percentage is null where the mean size is within the margin. Agreement between methods doesn't show that they're right.", "quantities": [{"quantity": "the harmonic wavenumber of the highest local vibrational mode of the defect's light atoms and their neighbours, in cm⁻¹", "methods_and_checks": ["Plane-wave PAW DFT in VASP, by finite displacements, in cells of 64 to 224 sites. Each method relaxes the defect itself, on one fixed lattice. A mode counts as local only outside the host's phonon bands, so a defect with none may still vibrate faster than one whose mode lies in a gap between them. Another method's value is for the mode that is highest in r²SCAN, though it may not be that method's own highest. It's r²SCAN's value times their ratio, which may be from a smaller cell or fewer k-points. A small v is a vacancy. For modes of heavier atoms, r²SCAN passed a check against 45 measured lines in semiconductors, with none in an oxide. It found no mode for one. Its harmonic values of the rest were 2.0% off on average and 9% at worst, and its changes between defects in one host were 8% off, with the right sign in 269 of the 270 that were over 3%. HSE06 was about 2% off, and PBEsol and RPBE 3 to 4% too low."], "members": [{"member": "-1", "note": "In r²SCAN it lies in the gap between the host's phonon bands, from 681 to 877 cm⁻¹. The light atom with the largest share is F (54%), which is nearest to Si at 1.61 Å and Hf at 2.36 Å.", "r²SCAN": 831.0, "HSE06": 837.0, "PBEsol": 796.0, "RPBE": 808.0}, {"member": "0", "note": "In r²SCAN it lies in the gap between the host's phonon bands, from 681 to 877 cm⁻¹. The light atom with the largest share is F (53%), which is nearest to Si at 1.62 Å and Hf at 2.40 Å.", "r²SCAN": 815.0, "HSE06": 825.0, "PBEsol": 787.0, "RPBE": 797.0}], "agreement": {"margin": 10.0, "all methods": {"on_each_member's_sign": {"agree": 2, "disagree": 0}, "on_each_pair's_order": {"agree": 0, "disagree": 0, "too_close_to_tell": 1}}, "HSE06 against r²SCAN": {"on_each_member's_sign": {"agree": 2, "disagree": 0}, "on_each_pair's_order": {"agree": 1, "disagree": 0}, "mean_difference": 8.0, "mean_absolute_difference_as_percent_of_the_mean_size": 1.0, "mean_absolute_difference_in_changes_between_members_as_percent_of_their_mean_size": 25.0}, "PBEsol against r²SCAN": {"on_each_member's_sign": {"agree": 2, "disagree": 0}, "on_each_pair's_order": {"agree": 0, "disagree": 0, "too_close_to_tell": 1}, "mean_difference": -31.5, "mean_absolute_difference_as_percent_of_the_mean_size": 3.8, "mean_absolute_difference_in_changes_between_members_as_percent_of_their_mean_size": 43.8}, "RPBE against r²SCAN": {"on_each_member's_sign": {"agree": 2, "disagree": 0}, "on_each_pair's_order": {"agree": 1, "disagree": 0}, "mean_difference": -20.5, "mean_absolute_difference_as_percent_of_the_mean_size": 2.5, "mean_absolute_difference_in_changes_between_members_as_percent_of_their_mean_size": 31.2}}}]}